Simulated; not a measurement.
{"series": "Thermal ALD from Ir(hfac)(CO)2 and H2O", "what_changes": "the film or its face", "about": "These values are gathered from the members' own records, and the series may have further members that aren't given here. A pair of members is compared in the methods that have both. The methods disagree on it if two put it in opposite orders, each by more than any stated margin, and it's otherwise too close to tell if one is within that margin. Signs are counted likewise. A percentage is null where the mean size is within the margin. Agreement between methods doesn't show that they're right.", "quantities": [{"quantity": "the lowest temperature at which the film grows, limited or not, in K", "methods_and_checks": ["Our own mean-field simulations of thermal ALD on one face of the film, every 25 °C from 50 to 650 °C, with rate constants from plane-wave DFT: rev-vdW-DF2's structures and vibrations, and each functional's single points. Doses are 10 Pa of the precursor for 2 s and 100 Pa of each co-reactant for 10 s. optB88-vdW is close kin to rev-vdW-DF2, and RPBE has no dispersion, which can give a molecule a false barrier to landing. The model has only the film's own surface and buries free carbon only where a quantity says so, so it can miss the decomposition that ends a real window. It assumes that by-products never return, so that an uphill cycle can run, that a dose of Si or B limits itself, and that just one layer of a compound film can react in a cycle, and mixes freely. It also assumes that H and a co-reactant's own species don't crowd the precursor's, though in DFT's layers they do. Many windows rest on that, so a note gives rev-vdW-DF2's value with shared crowding where it differs. Each cycle has its own list of steps, whose choice can change a carbon-bearing precursor's growth hundreds of times, and decide whether there is any. A full layer can jam, since a step's products need their whole size in it, which can give a false lack of growth. Growth can be very sensitive to those sizes: making one residue 7% smaller cut one cycle's a hundredfold, and giving fragments that differ only in H their own sizes, in place of one, moved some onsets by over 200 K, in several functionals alike. Growth counts as the film's where it's near its composition, the precursor doesn't go on depositing with its residues, and no one foreign solid stays favoured, with over one atom a nm² of its foreign elements on the face, through all the doses (in unlimited growth, the precursor's) of the last cycle, or of most of the last ones where they swing. One usually is after some dose, so a real film may be impure. Growth doesn't count as self-limited where a longer dose of the precursor, or of a co-reactant with Al or Zn, was found to raise the deposit steeply, to several layers. All four functionals put every checked deposition from a halide, a carbonyl or RuO4 too far uphill, by about half of its enthalpy's mean size, so a lack of growth, or etching, may be false even where they agree. This model missed our pass mark against published processes (70% of each outcome right, and temperatures within 50 K, better than guessing their median and 75% in order). So did an earlier version, whose cases guided its changes. It ran at its own doses, on flat faces, and is fitted to no case, but wasn't built blind to any. Growth counted, self-limited or not, at any temperature that the paper tried, unless one foreign solid stayed favoured. The figures are rev-vdW-DF2's. Its new cases are too few for a pass. Of 6 processes that grew the metal, it grew it in 3, but all of those are just old cases with one more dose. In 6 that grew an oxide or a nitride, it grew no metal, but nothing else either. For 7 precursors, its temperatures of decomposition were a mean 219 K from the published ones (42% of the absolute temperature; +162 K with its sign), or 120 K (23%; +40 K) if their carbon can become graphite, against 85 K for guessing their median. Many of the published ones are only upper bounds, and one is disputed. On the old cases, which are no test of the changes, it grew the metal in 19 of the 24 that did (RPBE in 4, and rev-vdW-DF2 in 2 if every adsorbate crowds every other), and wrongly in 3 of the 11 that didn't. It was off by 78 K (16%; +58 K) in 18 lowest reported temperatures of growth, against 47 K for guessing, and by 267 K (50%; +255 K) in 8 of decomposition, or 126 K (24%; +37 K) with graphite, against 86 K. Temperatures outside 50 to 650 °C count as those ends, and without graphite 9 of the 15 precursors didn't decompose below 650 °C. Most of the processes that grew the metal burn the ligands of Ru, Rh or Ir, and none confirms the model's growth from a chloride, or of a silicide or an aluminide. The model also missed our pass mark on published processes for Co, Cu, Ni, Pt, W and four nitrides, with no silicide or aluminide among them. They were listed beforehand, but the model was then changed after runs on closely related cycles, and a few weren't calculated. In rev-vdW-DF2 it grew the metal in 13 of 15 that did (7 if every adsorbate crowds every other, and 4 in RPBE), though two of those were only a Cu precursor's own decomposition. The count stayed at 13 until more of nitrogen's steps were added, which made it 14, but that came after these results had been seen, so the gain is no test. It grew the metal in just 2 of 12 more that had been set aside as poorer tests. It grew a conducting nitride in 2 of 10 that did, and only from 450 °C. Of 28 that gave an oxide, another nitride or nothing, it wrongly grew the conductor in 11 (4 with that crowding), and nothing in 14. With O₂ or O₃ as the only co-reactant, all 12 processes of Co, Cu, Ni and W really gave oxides, but it gave the metal in 7. It was off by a mean 122 K (23% of the absolute temperature; +89 K with its sign) in 11 lowest reported temperatures of growth, most of all on the nitrides, against 79 K for guessing their median. In 11 temperatures of decomposition, many only bounds and none on Cu or Ni, it was off by 264 K (51%; +264 K), or 135 K (26%; +84 K) with graphite, against 66 K. Those figures count as 650 °C the 2 that didn't grow below that, and the 7 that didn't decompose (1 with graphite)."], "members": [{"member": "Ir(100)", "note": "With shared crowding, 623 K. At 300 °C rev-vdW-DF2 favours solid C after Ir(hfac)(CO)2, by 0.29 eV an atom. The model keeps such atoms on top, for another dose to remove, so a real film may be less pure, or that solid. The precursor's carbon has no sink in the model's main runs, so any that stays shuts the face, and limits the growth by assumption. A lack of deposition by the precursor alone, or a window's upper end, is therefore no sign that it's stable. In the other limit, if its carbon can also become graphite with no barrier, which may be too easy, the precursor alone still stops up to 650 °C in rev-vdW-DF2. Other residues, or fragments that don't reach bare C, can still shut the face, so that is no sign of stability either.", "rev-vdW-DF2": 448.0, "r²SCAN+rVV10": 473.0, "optB88-vdW": 423.0, "RPBE": 473.0}, {"member": "Ir(111)", "note": "None up to 923 K in RPBE. With shared crowding, 623 K. The cycles already deposit from 398 K in rev-vdW-DF2 (solid C), 373 K in r²SCAN+rVV10 (solid C) and 373 K in optB88-vdW (solid C), and only the favouring of that solid keeps this from counting. How much of it would form wasn't calculated. At 350 °C rev-vdW-DF2 favours solid C after Ir(hfac)(CO)2, by 1.15 eV an atom. The model keeps such atoms on top, for another dose to remove, so a real film may be less pure, or that solid. The precursor's carbon has no sink in the model's main runs, so any that stays shuts the face, and limits the growth by assumption. A lack of deposition by the precursor alone, or a window's upper end, is therefore no sign that it's stable. In the other limit, if its carbon can also become graphite with no barrier, which may be too easy, the precursor alone still stops up to 650 °C in rev-vdW-DF2. Other residues, or fragments that don't reach bare C, can still shut the face, so that is no sign of stability either. ", "rev-vdW-DF2": 573.0, "r²SCAN+rVV10": 548.0, "optB88-vdW": 573.0}, {"member": "Ir(211)", "note": "With shared crowding, 598 K. The cycles already deposit from 423 K in rev-vdW-DF2 (solid C), 448 K in r²SCAN+rVV10 (solid C), 448 K in optB88-vdW (solid C) and 448 K in RPBE (solid C), and only the favouring of that solid keeps this from counting. How much of it would form wasn't calculated. At 325 °C rev-vdW-DF2 favours solid C after Ir(hfac)(CO)2, by 0.71 eV an atom. The model keeps such atoms on top, for another dose to remove, so a real film may be less pure, or that solid. In the model all sites are alike, and each fragment and top has the best place that was found, so on this face every site can act as the step's edge, and the terraces have no paths of their own. As the precursor lands, a ligand already lets go of much of its hold on the metal, so its binding includes that, and its first barriers aren't those of the whole molecule. Whether a search finds such a form is partly chance, and can make similar precursors' binding differ by over 2 eV. The precursor's carbon has no sink in the model's main runs, so any that stays shuts the face, and limits the growth by assumption. A lack of deposition by the precursor alone, or a window's upper end, is therefore no sign that it's stable. In the other limit, if its carbon can also become graphite with no barrier, which may be too easy, the precursor alone still stops up to 650 °C in rev-vdW-DF2. Other residues, or fragments that don't reach bare C, can still shut the face, so that is no sign of stability either.", "rev-vdW-DF2": 498.0, "r²SCAN+rVV10": 523.0, "optB88-vdW": 473.0, "RPBE": 548.0}], "agreement": {"margin": 25.0, "all methods but RPBE": {"on_each_member's_sign": {"agree": 3, "disagree": 0}, "on_each_pair's_order": {"agree": 2, "disagree": 0, "too_close_to_tell": 1}}, "all methods": {"on_each_member's_sign": {"agree": 3, "disagree": 0}, "on_each_pair's_order": {"agree": 2, "disagree": 0, "too_close_to_tell": 1}}, "r²SCAN+rVV10 against rev-vdW-DF2": {"on_each_member's_sign": {"agree": 3, "disagree": 0}, "on_each_pair's_order": {"agree": 2, "disagree": 0, "too_close_to_tell": 1}, "mean_difference": 8.33, "mean_absolute_difference_as_percent_of_the_mean_size": 4.9, "mean_absolute_difference_in_changes_between_members_as_percent_of_their_mean_size": 40.0}, "optB88-vdW against rev-vdW-DF2": {"on_each_member's_sign": {"agree": 3, "disagree": 0}, "on_each_pair's_order": {"agree": 3, "disagree": 0}, "mean_difference": -16.7, "mean_absolute_difference_as_percent_of_the_mean_size": 3.3, "mean_absolute_difference_in_changes_between_members_as_percent_of_their_mean_size": 20.0}, "RPBE against rev-vdW-DF2": {"on_each_member's_sign": {"agree": 2, "disagree": 0}, "on_each_pair's_order": {"agree": 1, "disagree": 0}, "mean_difference": 37.5, "mean_absolute_difference_as_percent_of_the_mean_size": 7.9, "mean_absolute_difference_in_changes_between_members_as_percent_of_their_mean_size": 50.0}}}, {"quantity": "the lowest temperature at which one dose of the precursor by itself leaves a C atom a nm² in broken ligands, in K", "methods_and_checks": ["Our own mean-field simulations of thermal ALD on one face of the film, every 25 °C from 50 to 650 °C, with rate constants from plane-wave DFT: rev-vdW-DF2's structures and vibrations, and each functional's single points. Doses are 10 Pa of the precursor for 2 s and 100 Pa of each co-reactant for 10 s. optB88-vdW is close kin to rev-vdW-DF2, and RPBE has no dispersion, which can give a molecule a false barrier to landing. The model has only the film's own surface and buries free carbon only where a quantity says so, so it can miss the decomposition that ends a real window. It assumes that by-products never return, so that an uphill cycle can run, that a dose of Si or B limits itself, and that just one layer of a compound film can react in a cycle, and mixes freely. It also assumes that H and a co-reactant's own species don't crowd the precursor's, though in DFT's layers they do. Many windows rest on that, so a note gives rev-vdW-DF2's value with shared crowding where it differs. Each cycle has its own list of steps, whose choice can change a carbon-bearing precursor's growth hundreds of times, and decide whether there is any. A full layer can jam, since a step's products need their whole size in it, which can give a false lack of growth. Growth can be very sensitive to those sizes: making one residue 7% smaller cut one cycle's a hundredfold, and giving fragments that differ only in H their own sizes, in place of one, moved some onsets by over 200 K, in several functionals alike. Growth counts as the film's where it's near its composition, the precursor doesn't go on depositing with its residues, and no one foreign solid stays favoured, with over one atom a nm² of its foreign elements on the face, through all the doses (in unlimited growth, the precursor's) of the last cycle, or of most of the last ones where they swing. One usually is after some dose, so a real film may be impure. Growth doesn't count as self-limited where a longer dose of the precursor, or of a co-reactant with Al or Zn, was found to raise the deposit steeply, to several layers. All four functionals put every checked deposition from a halide, a carbonyl or RuO4 too far uphill, by about half of its enthalpy's mean size, so a lack of growth, or etching, may be false even where they agree. This model missed our pass mark against published processes (70% of each outcome right, and temperatures within 50 K, better than guessing their median and 75% in order). So did an earlier version, whose cases guided its changes. It ran at its own doses, on flat faces, and is fitted to no case, but wasn't built blind to any. Growth counted, self-limited or not, at any temperature that the paper tried, unless one foreign solid stayed favoured. The figures are rev-vdW-DF2's. Its new cases are too few for a pass. Of 6 processes that grew the metal, it grew it in 3, but all of those are just old cases with one more dose. In 6 that grew an oxide or a nitride, it grew no metal, but nothing else either. For 7 precursors, its temperatures of decomposition were a mean 219 K from the published ones (42% of the absolute temperature; +162 K with its sign), or 120 K (23%; +40 K) if their carbon can become graphite, against 85 K for guessing their median. Many of the published ones are only upper bounds, and one is disputed. On the old cases, which are no test of the changes, it grew the metal in 19 of the 24 that did (RPBE in 4, and rev-vdW-DF2 in 2 if every adsorbate crowds every other), and wrongly in 3 of the 11 that didn't. It was off by 78 K (16%; +58 K) in 18 lowest reported temperatures of growth, against 47 K for guessing, and by 267 K (50%; +255 K) in 8 of decomposition, or 126 K (24%; +37 K) with graphite, against 86 K. Temperatures outside 50 to 650 °C count as those ends, and without graphite 9 of the 15 precursors didn't decompose below 650 °C. Most of the processes that grew the metal burn the ligands of Ru, Rh or Ir, and none confirms the model's growth from a chloride, or of a silicide or an aluminide. The model also missed our pass mark on published processes for Co, Cu, Ni, Pt, W and four nitrides, with no silicide or aluminide among them. They were listed beforehand, but the model was then changed after runs on closely related cycles, and a few weren't calculated. In rev-vdW-DF2 it grew the metal in 13 of 15 that did (7 if every adsorbate crowds every other, and 4 in RPBE), though two of those were only a Cu precursor's own decomposition. The count stayed at 13 until more of nitrogen's steps were added, which made it 14, but that came after these results had been seen, so the gain is no test. It grew the metal in just 2 of 12 more that had been set aside as poorer tests. It grew a conducting nitride in 2 of 10 that did, and only from 450 °C. Of 28 that gave an oxide, another nitride or nothing, it wrongly grew the conductor in 11 (4 with that crowding), and nothing in 14. With O₂ or O₃ as the only co-reactant, all 12 processes of Co, Cu, Ni and W really gave oxides, but it gave the metal in 7. It was off by a mean 122 K (23% of the absolute temperature; +89 K with its sign) in 11 lowest reported temperatures of growth, most of all on the nitrides, against 79 K for guessing their median. In 11 temperatures of decomposition, many only bounds and none on Cu or Ni, it was off by 264 K (51%; +264 K), or 135 K (26%; +84 K) with graphite, against 66 K. Those figures count as 650 °C the 2 that didn't grow below that, and the 7 that didn't decompose (1 with graphite)."], "members": [{"member": "Ir(100)", "note": "Perhaps lower in rev-vdW-DF2, r²SCAN+rVV10, optB88-vdW and RPBE. The precursor's carbon has no sink in the model's main runs, so any that stays shuts the face, and limits the growth by assumption. A lack of deposition by the precursor alone, or a window's upper end, is therefore no sign that it's stable. In the other limit, if its carbon can also become graphite with no barrier, which may be too easy, the precursor alone still stops up to 650 °C in rev-vdW-DF2. Other residues, or fragments that don't reach bare C, can still shut the face, so that is no sign of stability either.", "rev-vdW-DF2": 323.0, "r²SCAN+rVV10": 323.0, "optB88-vdW": 323.0, "RPBE": 323.0}, {"member": "Ir(111)", "note": "None up to 923 K in RPBE. Perhaps lower in rev-vdW-DF2, r²SCAN+rVV10 and optB88-vdW. The precursor's carbon has no sink in the model's main runs, so any that stays shuts the face, and limits the growth by assumption. A lack of deposition by the precursor alone, or a window's upper end, is therefore no sign that it's stable. In the other limit, if its carbon can also become graphite with no barrier, which may be too easy, the precursor alone still stops up to 650 °C in rev-vdW-DF2. Other residues, or fragments that don't reach bare C, can still shut the face, so that is no sign of stability either.", "rev-vdW-DF2": 323.0, "r²SCAN+rVV10": 323.0, "optB88-vdW": 323.0}, {"member": "Ir(211)", "note": "Perhaps lower in rev-vdW-DF2, r²SCAN+rVV10, optB88-vdW and RPBE. In the model all sites are alike, and each fragment and top has the best place that was found, so on this face every site can act as the step's edge, and the terraces have no paths of their own. As the precursor lands, a ligand already lets go of much of its hold on the metal, so its binding includes that, and its first barriers aren't those of the whole molecule. Whether a search finds such a form is partly chance, and can make similar precursors' binding differ by over 2 eV. The precursor's carbon has no sink in the model's main runs, so any that stays shuts the face, and limits the growth by assumption. A lack of deposition by the precursor alone, or a window's upper end, is therefore no sign that it's stable. In the other limit, if its carbon can also become graphite with no barrier, which may be too easy, the precursor alone still stops up to 650 °C in rev-vdW-DF2. Other residues, or fragments that don't reach bare C, can still shut the face, so that is no sign of stability either.", "rev-vdW-DF2": 323.0, "r²SCAN+rVV10": 323.0, "optB88-vdW": 323.0, "RPBE": 323.0}], "agreement": {"margin": 25.0, "all methods but RPBE": {"on_each_member's_sign": {"agree": 3, "disagree": 0}, "on_each_pair's_order": {"agree": 0, "disagree": 0, "too_close_to_tell": 3}}, "all methods": {"on_each_member's_sign": {"agree": 3, "disagree": 0}, "on_each_pair's_order": {"agree": 0, "disagree": 0, "too_close_to_tell": 3}}, "r²SCAN+rVV10 against rev-vdW-DF2": {"on_each_member's_sign": {"agree": 3, "disagree": 0}, "on_each_pair's_order": {"agree": 0, "disagree": 0, "too_close_to_tell": 3}, "mean_difference": 0.0, "mean_absolute_difference_as_percent_of_the_mean_size": 0.0, "mean_absolute_difference_in_changes_between_members_as_percent_of_their_mean_size": null}, "optB88-vdW against rev-vdW-DF2": {"on_each_member's_sign": {"agree": 3, "disagree": 0}, "on_each_pair's_order": {"agree": 0, "disagree": 0, "too_close_to_tell": 3}, "mean_difference": 0.0, "mean_absolute_difference_as_percent_of_the_mean_size": 0.0, "mean_absolute_difference_in_changes_between_members_as_percent_of_their_mean_size": null}, "RPBE against rev-vdW-DF2": {"on_each_member's_sign": {"agree": 2, "disagree": 0}, "on_each_pair's_order": {"agree": 0, "disagree": 0, "too_close_to_tell": 1}, "mean_difference": 0.0, "mean_absolute_difference_as_percent_of_the_mean_size": 0.0, "mean_absolute_difference_in_changes_between_members_as_percent_of_their_mean_size": null}}}, {"quantity": "the width of the film's window of self-limited growth up to 400 °C, in K (25 for each temperature in it)", "methods_and_checks": ["Our own mean-field simulations of thermal ALD on one face of the film, every 25 °C from 50 to 650 °C, with rate constants from plane-wave DFT: rev-vdW-DF2's structures and vibrations, and each functional's single points. Doses are 10 Pa of the precursor for 2 s and 100 Pa of each co-reactant for 10 s. optB88-vdW is close kin to rev-vdW-DF2, and RPBE has no dispersion, which can give a molecule a false barrier to landing. The model has only the film's own surface and buries free carbon only where a quantity says so, so it can miss the decomposition that ends a real window. It assumes that by-products never return, so that an uphill cycle can run, that a dose of Si or B limits itself, and that just one layer of a compound film can react in a cycle, and mixes freely. It also assumes that H and a co-reactant's own species don't crowd the precursor's, though in DFT's layers they do. Many windows rest on that, so a note gives rev-vdW-DF2's value with shared crowding where it differs. Each cycle has its own list of steps, whose choice can change a carbon-bearing precursor's growth hundreds of times, and decide whether there is any. A full layer can jam, since a step's products need their whole size in it, which can give a false lack of growth. Growth can be very sensitive to those sizes: making one residue 7% smaller cut one cycle's a hundredfold, and giving fragments that differ only in H their own sizes, in place of one, moved some onsets by over 200 K, in several functionals alike. Growth counts as the film's where it's near its composition, the precursor doesn't go on depositing with its residues, and no one foreign solid stays favoured, with over one atom a nm² of its foreign elements on the face, through all the doses (in unlimited growth, the precursor's) of the last cycle, or of most of the last ones where they swing. One usually is after some dose, so a real film may be impure. Growth doesn't count as self-limited where a longer dose of the precursor, or of a co-reactant with Al or Zn, was found to raise the deposit steeply, to several layers. All four functionals put every checked deposition from a halide, a carbonyl or RuO4 too far uphill, by about half of its enthalpy's mean size, so a lack of growth, or etching, may be false even where they agree. This model missed our pass mark against published processes (70% of each outcome right, and temperatures within 50 K, better than guessing their median and 75% in order). So did an earlier version, whose cases guided its changes. It ran at its own doses, on flat faces, and is fitted to no case, but wasn't built blind to any. Growth counted, self-limited or not, at any temperature that the paper tried, unless one foreign solid stayed favoured. The figures are rev-vdW-DF2's. Its new cases are too few for a pass. Of 6 processes that grew the metal, it grew it in 3, but all of those are just old cases with one more dose. In 6 that grew an oxide or a nitride, it grew no metal, but nothing else either. For 7 precursors, its temperatures of decomposition were a mean 219 K from the published ones (42% of the absolute temperature; +162 K with its sign), or 120 K (23%; +40 K) if their carbon can become graphite, against 85 K for guessing their median. Many of the published ones are only upper bounds, and one is disputed. On the old cases, which are no test of the changes, it grew the metal in 19 of the 24 that did (RPBE in 4, and rev-vdW-DF2 in 2 if every adsorbate crowds every other), and wrongly in 3 of the 11 that didn't. It was off by 78 K (16%; +58 K) in 18 lowest reported temperatures of growth, against 47 K for guessing, and by 267 K (50%; +255 K) in 8 of decomposition, or 126 K (24%; +37 K) with graphite, against 86 K. Temperatures outside 50 to 650 °C count as those ends, and without graphite 9 of the 15 precursors didn't decompose below 650 °C. Most of the processes that grew the metal burn the ligands of Ru, Rh or Ir, and none confirms the model's growth from a chloride, or of a silicide or an aluminide. The model also missed our pass mark on published processes for Co, Cu, Ni, Pt, W and four nitrides, with no silicide or aluminide among them. They were listed beforehand, but the model was then changed after runs on closely related cycles, and a few weren't calculated. In rev-vdW-DF2 it grew the metal in 13 of 15 that did (7 if every adsorbate crowds every other, and 4 in RPBE), though two of those were only a Cu precursor's own decomposition. The count stayed at 13 until more of nitrogen's steps were added, which made it 14, but that came after these results had been seen, so the gain is no test. It grew the metal in just 2 of 12 more that had been set aside as poorer tests. It grew a conducting nitride in 2 of 10 that did, and only from 450 °C. Of 28 that gave an oxide, another nitride or nothing, it wrongly grew the conductor in 11 (4 with that crowding), and nothing in 14. With O₂ or O₃ as the only co-reactant, all 12 processes of Co, Cu, Ni and W really gave oxides, but it gave the metal in 7. It was off by a mean 122 K (23% of the absolute temperature; +89 K with its sign) in 11 lowest reported temperatures of growth, most of all on the nitrides, against 79 K for guessing their median. In 11 temperatures of decomposition, many only bounds and none on Cu or Ni, it was off by 264 K (51%; +264 K), or 135 K (26%; +84 K) with graphite, against 66 K. Those figures count as 650 °C the 2 that didn't grow below that, and the 7 that didn't decompose (1 with graphite)."], "members": [{"member": "Ir(100)", "note": "With shared crowding, 75 K. At 300 °C rev-vdW-DF2 favours solid C after Ir(hfac)(CO)2, by 0.29 eV an atom. The model keeps such atoms on top, for another dose to remove, so a real film may be less pure, or that solid. The precursor's carbon has no sink in the model's main runs, so any that stays shuts the face, and limits the growth by assumption. A lack of deposition by the precursor alone, or a window's upper end, is therefore no sign that it's stable. In the other limit, if its carbon can also become graphite with no barrier, which may be too easy, the precursor alone still stops up to 650 °C in rev-vdW-DF2. Other residues, or fragments that don't reach bare C, can still shut the face, so that is no sign of stability either.", "rev-vdW-DF2": 250.0, "r²SCAN+rVV10": 225.0, "optB88-vdW": 275.0, "RPBE": 225.0}, {"member": "Ir(111)", "note": "With shared crowding, 75 K. At 350 °C rev-vdW-DF2 favours solid C after Ir(hfac)(CO)2, by 1.15 eV an atom. The model keeps such atoms on top, for another dose to remove, so a real film may be less pure, or that solid. The precursor's carbon has no sink in the model's main runs, so any that stays shuts the face, and limits the growth by assumption. A lack of deposition by the precursor alone, or a window's upper end, is therefore no sign that it's stable. In the other limit, if its carbon can also become graphite with no barrier, which may be too easy, the precursor alone still stops up to 650 °C in rev-vdW-DF2. Other residues, or fragments that don't reach bare C, can still shut the face, so that is no sign of stability either. ", "rev-vdW-DF2": 125.0, "r²SCAN+rVV10": 150.0, "optB88-vdW": 125.0, "RPBE": 0.0}, {"member": "Ir(211)", "note": "With shared crowding, 100 K. At 325 °C rev-vdW-DF2 favours solid C after Ir(hfac)(CO)2, by 0.71 eV an atom. The model keeps such atoms on top, for another dose to remove, so a real film may be less pure, or that solid. In the model all sites are alike, and each fragment and top has the best place that was found, so on this face every site can act as the step's edge, and the terraces have no paths of their own. As the precursor lands, a ligand already lets go of much of its hold on the metal, so its binding includes that, and its first barriers aren't those of the whole molecule. Whether a search finds such a form is partly chance, and can make similar precursors' binding differ by over 2 eV. The precursor's carbon has no sink in the model's main runs, so any that stays shuts the face, and limits the growth by assumption. A lack of deposition by the precursor alone, or a window's upper end, is therefore no sign that it's stable. In the other limit, if its carbon can also become graphite with no barrier, which may be too easy, the precursor alone still stops up to 650 °C in rev-vdW-DF2. Other residues, or fragments that don't reach bare C, can still shut the face, so that is no sign of stability either.", "rev-vdW-DF2": 200.0, "r²SCAN+rVV10": 175.0, "optB88-vdW": 225.0, "RPBE": 150.0}], "agreement": {"margin": 25.0, "all methods but RPBE": {"on_each_member's_sign": {"agree": 3, "disagree": 0}, "on_each_pair's_order": {"agree": 2, "disagree": 0, "too_close_to_tell": 1}}, "all methods": {"on_each_member's_sign": {"agree": 2, "disagree": 0, "too_close_to_tell": 1}, "on_each_pair's_order": {"agree": 2, "disagree": 0, "too_close_to_tell": 1}}, "r²SCAN+rVV10 against rev-vdW-DF2": {"on_each_member's_sign": {"agree": 3, "disagree": 0}, "on_each_pair's_order": {"agree": 2, "disagree": 0, "too_close_to_tell": 1}, "mean_difference": -8.33, "mean_absolute_difference_as_percent_of_the_mean_size": 13.0, "mean_absolute_difference_in_changes_between_members_as_percent_of_their_mean_size": 40.0}, "optB88-vdW against rev-vdW-DF2": {"on_each_member's_sign": {"agree": 3, "disagree": 0}, "on_each_pair's_order": {"agree": 3, "disagree": 0}, "mean_difference": 16.7, "mean_absolute_difference_as_percent_of_the_mean_size": 8.7, "mean_absolute_difference_in_changes_between_members_as_percent_of_their_mean_size": 20.0}, "RPBE against rev-vdW-DF2": {"on_each_member's_sign": {"agree": 2, "disagree": 0, "too_close_to_tell": 1}, "on_each_pair's_order": {"agree": 3, "disagree": 0}, "mean_difference": -66.7, "mean_absolute_difference_as_percent_of_the_mean_size": 34.8, "mean_absolute_difference_in_changes_between_members_as_percent_of_their_mean_size": 80.0}}}]}